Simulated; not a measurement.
{"series": "The midpoint of the slip by 1/2[1 -1 1] on (1 1 0) in bcc W with a guest on a twelfth of the sites of W", "what_changes": "the guest", "about": "These values are gathered from the members' own records, and the series may have further members that aren't given here. A pair of members is compared in the methods that have both. The methods disagree on it if two put it in opposite orders, each by more than any stated margin, and it's otherwise too close to tell if one is within that margin. Signs are counted likewise. A percentage is null where the mean size is within the margin. Agreement between methods doesn't show that they're right.", "quantities": [{"quantity": "the fault's energy, in mJ/m²", "methods_and_checks": ["r²SCAN relaxed a member in the DFT code, with plane waves and PAW, and any other functional is a single point on that structure, scaled to its own volume but for HSE06 and TASK. The energy of slip hasn't been checked against measurements."], "members": [{"member": "none", "r2SCAN": 1951.0, "PBEsol": 1829.0, "RPBE": 1709.0}, {"member": "Si", "note": "Its 3 quasirandom cells span 3.1 mJ/m².", "r2SCAN": 1606.0, "PBEsol": 1522.0, "RPBE": 1402.0}, {"member": "Ti", "note": "Its 3 quasirandom cells span 0.1 mJ/m².", "r2SCAN": 1951.0, "PBEsol": 1875.0, "RPBE": 1735.0}, {"member": "Ru", "note": "Its 3 quasirandom cells span 5.7 mJ/m².", "r2SCAN": 1592.0, "PBEsol": 1492.0, "RPBE": 1387.0}, {"member": "Re", "note": "Its 3 quasirandom cells span 1.3 mJ/m².", "r2SCAN": 1780.0, "PBEsol": 1660.0, "RPBE": 1547.0}], "agreement": {"margin": 3.0, "all methods": {"on_each_member's_sign": {"agree": 5, "disagree": 0}, "on_each_pair's_order": {"agree": 9, "disagree": 0, "too_close_to_tell": 1}}, "PBEsol against r2SCAN": {"on_each_member's_sign": {"agree": 5, "disagree": 0}, "on_each_pair's_order": {"agree": 9, "disagree": 0, "too_close_to_tell": 1}, "mean_difference": -100.0, "mean_absolute_difference_as_percent_of_the_mean_size": 5.7, "mean_absolute_difference_in_changes_between_members_as_percent_of_their_mean_size": 12.0}, "RPBE against r2SCAN": {"on_each_member's_sign": {"agree": 5, "disagree": 0}, "on_each_pair's_order": {"agree": 9, "disagree": 0, "too_close_to_tell": 1}, "mean_difference": -220.0, "mean_absolute_difference_as_percent_of_the_mean_size": 12.4, "mean_absolute_difference_in_changes_between_members_as_percent_of_their_mean_size": 9.8}}}]}